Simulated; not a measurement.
{"series": "The Σ5 (001) twist boundary in fluorite crystals", "what_changes": "the crystal", "about": "These values are gathered from the members' own records, and the series may have further members that aren't given here. A pair of members is compared in the methods that have both. The methods disagree on it if two put it in opposite orders, each by more than any stated margin, and it's otherwise too close to tell if one is within that margin. Signs are counted likewise. A percentage is null where the mean size is within the margin. Agreement between methods doesn't show that they're right.", "quantities": [{"quantity": "the boundary's energy, in J/m²", "methods_and_checks": ["DFT at 0 K in the DFT code, on the lowest form that a search with potentials found, but for any that was set aside. r²SCAN relaxed it, and PBEsol and RPBE are single points, scaled to their own bulk volumes. The boundary has the crystal's own composition. The parted faces keep the boundary's repeat, with no larger reconstruction, and may keep part of the boundary. A larger repeat or a further search may find a weaker cut. Our energies of conducting compounds' boundaries have no lab check, as we found no usable measurement."], "members": [{"member": "CoSi2", "note": "So one of another composition may be lower. Few or none of the search's random starts led straight to this form, so a lower one may well exist.", "r²SCAN": 1.318, "PBEsol": 1.176, "RPBE": 1.072}, {"member": "NiSi2", "note": "Few or none of the search's random starts led straight to this form, so a lower one may well exist.", "r²SCAN": 0.987, "PBEsol": 0.964, "RPBE": 0.86}], "agreement": {"margin": 0.02, "all methods": {"on_each_member's_sign": {"agree": 2, "disagree": 0}, "on_each_pair's_order": {"agree": 1, "disagree": 0}}, "PBEsol against r²SCAN": {"on_each_member's_sign": {"agree": 2, "disagree": 0}, "on_each_pair's_order": {"agree": 1, "disagree": 0}, "mean_difference": -0.0825, "mean_absolute_difference_as_percent_of_the_mean_size": 7.2, "mean_absolute_difference_in_changes_between_members_as_percent_of_their_mean_size": 36.0}, "RPBE against r²SCAN": {"on_each_member's_sign": {"agree": 2, "disagree": 0}, "on_each_pair's_order": {"agree": 1, "disagree": 0}, "mean_difference": -0.186, "mean_absolute_difference_as_percent_of_the_mean_size": 16.2, "mean_absolute_difference_in_changes_between_members_as_percent_of_their_mean_size": 36.0}}}, {"quantity": "the work of separation, in J/m²", "methods_and_checks": ["DFT at 0 K in the DFT code, on the lowest form that a search with potentials found, but for any that was set aside. r²SCAN relaxed it, and PBEsol and RPBE are single points, scaled to their own bulk volumes. The boundary has the crystal's own composition. The parted faces keep the boundary's repeat, with no larger reconstruction, and may keep part of the boundary. A larger repeat or a further search may find a weaker cut. Our energies of conducting compounds' boundaries have no lab check, as we found no usable measurement."], "members": [{"member": "CoSi2", "note": "So one of another composition may be lower. Few or none of the search's random starts led straight to this form, so a lower one may well exist.", "r²SCAN": 3.55, "PBEsol": 3.8, "RPBE": 2.83}, {"member": "NiSi2", "note": "Few or none of the search's random starts led straight to this form, so a lower one may well exist.", "r²SCAN": 2.41, "PBEsol": 2.71, "RPBE": 1.82}], "agreement": {"margin": 0.04, "all methods": {"on_each_member's_sign": {"agree": 2, "disagree": 0}, "on_each_pair's_order": {"agree": 1, "disagree": 0}}, "PBEsol against r²SCAN": {"on_each_member's_sign": {"agree": 2, "disagree": 0}, "on_each_pair's_order": {"agree": 1, "disagree": 0}, "mean_difference": 0.275, "mean_absolute_difference_as_percent_of_the_mean_size": 9.2, "mean_absolute_difference_in_changes_between_members_as_percent_of_their_mean_size": 4.4}, "RPBE against r²SCAN": {"on_each_member's_sign": {"agree": 2, "disagree": 0}, "on_each_pair's_order": {"agree": 1, "disagree": 0}, "mean_difference": -0.655, "mean_absolute_difference_as_percent_of_the_mean_size": 22.0, "mean_absolute_difference_in_changes_between_members_as_percent_of_their_mean_size": 11.4}}}, {"quantity": "the excess volume, in Å³/Å²", "methods_and_checks": ["DFT at 0 K in the DFT code, on the lowest form that a search with potentials found, but for any that was set aside. r²SCAN relaxed it, and PBEsol and RPBE are single points, scaled to their own bulk volumes. The boundary has the crystal's own composition. The parted faces keep the boundary's repeat, with no larger reconstruction, and may keep part of the boundary. A larger repeat or a further search may find a weaker cut. Our energies of conducting compounds' boundaries have no lab check, as we found no usable measurement."], "members": [{"member": "CoSi2", "note": "So one of another composition may be lower. Few or none of the search's random starts led straight to this form, so a lower one may well exist.", "r²SCAN": 0.16}, {"member": "NiSi2", "note": "Few or none of the search's random starts led straight to this form, so a lower one may well exist.", "r²SCAN": 0.32}]}]}